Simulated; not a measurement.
{"formula": "Ta6Mo5Pd", "space_group": "Immm", "property": "Bader charges", "method": {"name": "r²SCAN, with Bader's analysis of the density", "program": "our DFT code", "known_error": "In our tests on over 100 crystals, our DFT code's and VASP's mean charges of an element differed by 0.01 e in the median, and by about 0.3 e at most, in perchlorates, where our DFT code's match a calculation with all the electrons."}, "notes": ["Sites are numbered by element in the order of the structure's list, and are given only where an element's atoms differ by 0.05 e or more.", "A Bader charge is not an oxidation state: in a salt it's usually smaller, and in an alloy it also counts how the atoms share the space.", "Our own script averages the atoms' charges, and gives any maximum of the density on a bond between two like atoms of a non-metal or metalloid to those atoms.", "Electrons between the atoms, as in an electride, count as an atom's unless the density has a maximum there.", "The values leave out spin–orbit coupling."], "structure": {"cell": {"a": 4.55, "b": 6.424, "c": 13.623}, "sites": [["Ta", "4g", 0, 0.2414, 0], ["Ta", "8l", 0, 0.2542, 0.3306], ["Mo", "2b", 0, 0.5, 0.5], ["Mo", "4i", 0, 0, 0.1672], ["Mo", "4j", 0.5, 0, 0.3371], ["Pd", "2c", 0.5, 0.5, 0]], "relaxed_in": "r²SCAN", "starting_structure": "a guess, made by putting other elements into another crystal's structure, and relaxing or resizing it with learned potentials"}, "values": {"mean_charges_e": {"Ta": 0.69, "Mo": -0.57, "Pd": -1.29}, "charges_of_unlike_sites_e": {"Ta1": 0.73, "Ta2": 0.67}, "mean_basin_volumes_Å3": {"Ta": 15.3, "Mo": 17.7, "Pd": 19.1}}, "ground_state": {"method": "r²SCAN", "program": "our DFT code", "energy_above_hull_meV_per_atom": 7, "magnetic_order": "none"}, "run_times": {"this_property": ["Our DFT code, r²SCAN single point with Bader charges (12 atoms, 480 k-points): 19 s on 16 vCPUs (AMD EPYC)."]}}